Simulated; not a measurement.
{"material": "amorphous Al₃₄Sr₂₇Si₂₀Mg₁₉ oxide", "family": "silicate, aluminate and oxynitride glasses", "design": {"Al": 34, "Mg": 19, "Sr": 27, "La": 0, "Y": 0, "Sc": 0, "Ta": 0, "Ti": 0, "nitrogen": 0}, "nominal_atomic_percent": {"Al": 14.35, "Sr": 11.39, "Si": 8.44, "Mg": 8.02, "O": 57.81}, "method": "One small cell of this glass, which a learned potential quenched from the melt. r²SCAN in the DFT code relaxed the atoms without spin, in a cell whose volume the potential had set, and HSE06 was run on the result. A gap lies between a cell's highest filled and lowest empty levels at Γ, so tail and defect states count. The formation energy is from the elements' crystals and O₂ and N₂ molecules, with no correction. The quench is many orders of magnitude faster than any real melt's, and the glass has no hydrogen or pores, so a deposited film may be denser or lighter. This composition may crystallise or unmix when it is really melted.", "check_against_measurements": "None of these values has been checked against measurements.", "atoms_in_the_cell": {"Al": 12, "Mg": 7, "O": 48, "Si": 7, "Sr": 9}, "shows_crystalline_order": false, "formation_energy_ev_per_atom": -3.112, "r2scan_gap_ev": 4.16, "hse06_gap_ev": 5.148, "relaxation": {"converged": true, "steps": 7, "energy_change_ev": -0.083, "largest_force_left_ev_per_angstrom": 0.018}, "structure_from_the_learned_potential": {"cubic_cell_side_angstrom": 10.458, "positions_angstrom": {"Al": [[0.508, 8.302, 9.16], [4.606, 4.546, 0.61], [2.732, 6.429, 6.347], [3.769, 1.524, 5.498], [0.065, 5.606, 4.601], [6.132, 10.051, 5.446], [7.555, 4.68, 0.024], [4.832, 4.372, 5.591], [1.415, 2.746, 9.943], [6.031, 8.592, 8.195], [2.89, 9.526, 7.545], [8.134, 7.726, 10.223]], "Mg": [[5.421, 5.636, 8.332], [7.159, 0.284, 10.245], [3.569, 9.437, 10.231], [8.675, 10.103, 7.559], [5.341, 2.37, 3.172], [0.443, 8.446, 5.968], [6.534, 5.411, 3.02]], "O": [[8.16, 6.068, 9.532], [2.867, 0.58, 6.651], [5.535, 4.07, 4.038], [9.439, 0.705, 3.327], [6.919, 9.552, 6.883], [7.933, 4.992, 1.717], [8.623, 3.288, 10.284], [5.972, 4.279, 6.917], [4.264, 6.151, 5.403], [6.007, 7.136, 7.044], [0.132, 1.904, 9.057], [7.999, 1.253, 8.683], [5.467, 7.201, 9.612], [9.786, 7.137, 5.061], [7.823, 10.378, 1.508], [4.478, 9.432, 8.37], [6.707, 6.788, 4.44], [2.364, 8.125, 6.534], [0.57, 5.373, 2.952], [3.129, 2.268, 9.71], [7.038, 7.662, 1.202], [0.874, 2.018, 4.41], [9.551, 0.765, 6.004], [5.529, 1.211, 5.81], [7.201, 9.997, 4.051], [7.236, 2.034, 3.135], [1.459, 5.446, 5.718], [3.386, 5.74, 7.869], [4.351, 2.981, 1.474], [9.0, 3.516, 7.661], [9.325, 4.359, 4.976], [5.194, 5.883, 1.595], [5.391, 1.092, 10.353], [7.402, 9.02, 9.283], [9.84, 8.051, 0.101], [1.42, 4.183, 8.863], [3.17, 0.418, 1.124], [5.887, 4.319, 9.883], [3.798, 1.339, 3.773], [4.36, 8.393, 1.246], [3.146, 5.249, 0.014], [9.989, 8.605, 7.723], [3.516, 3.241, 5.884], [1.016, 3.202, 1.097], [0.809, 9.725, 4.506], [1.299, 6.705, 9.256], [4.967, 8.73, 5.087], [1.94, 9.346, 9.065]], "Si": [[5.545, 7.247, 5.45], [3.991, 1.633, 0.503], [2.341, 5.492, 9.104], [0.005, 0.666, 4.638], [7.844, 0.56, 2.949], [9.061, 2.496, 8.915], [5.473, 7.334, 0.801]], "Sr": [[9.476, 3.236, 2.592], [0.866, 3.067, 6.659], [0.037, 5.57, 0.634], [5.227, 2.131, 8.161], [8.451, 5.936, 6.905], [3.102, 9.573, 3.209], [8.562, 8.052, 3.154], [2.319, 3.504, 3.152], [7.731, 2.702, 5.717]]}}, "structure_relaxed_by_dft": {"cubic_cell_side_angstrom": 10.458, "positions_angstrom": {"Al": [[0.506, 8.3, 9.157], [4.594, 4.548, 0.6], [2.718, 6.418, 6.351], [3.782, 1.509, 5.521], [0.055, 5.607, 4.574], [6.136, 10.062, 5.474], [7.548, 4.68, 0.032], [4.825, 4.361, 5.601], [1.419, 2.725, 9.941], [6.041, 8.609, 8.195], [2.898, 9.51, 7.55], [8.131, 7.714, 10.224]], "Mg": [[5.43, 5.658, 8.336], [7.181, 0.292, 10.259], [3.57, 9.428, 10.231], [8.706, 10.11, 7.574], [5.33, 2.357, 3.152], [0.442, 8.472, 5.942], [6.504, 5.392, 3.032]], "O": [[8.129, 6.062, 9.524], [2.865, 0.546, 6.635], [5.485, 4.055, 4.031], [9.414, 0.737, 3.36], [6.951, 9.552, 6.891], [7.903, 4.968, 1.735], [8.662, 3.32, 10.283], [5.992, 4.309, 6.906], [4.257, 6.147, 5.404], [6.007, 7.151, 7.049], [0.131, 1.895, 9.054], [8.016, 1.27, 8.697], [5.44, 7.202, 9.626], [9.8, 7.154, 5.017], [7.833, 10.366, 1.529], [4.487, 9.442, 8.371], [6.695, 6.766, 4.459], [2.352, 8.114, 6.532], [0.553, 5.322, 2.938], [3.143, 2.26, 9.686], [7.033, 7.644, 1.205], [0.874, 2.037, 4.417], [9.598, 0.758, 6.023], [5.545, 1.225, 5.835], [7.186, 10.019, 4.066], [7.217, 2.045, 3.119], [1.449, 5.44, 5.698], [3.391, 5.714, 7.86], [4.332, 2.983, 1.467], [9.015, 3.52, 7.655], [9.294, 4.386, 4.975], [5.177, 5.88, 1.597], [5.41, 1.112, 10.359], [7.402, 9.016, 9.296], [9.838, 8.027, 0.096], [1.401, 4.179, 8.869], [3.169, 0.437, 1.121], [5.877, 4.311, 9.874], [3.802, 1.338, 3.793], [4.353, 8.401, 1.266], [3.138, 5.238, 10.454], [9.996, 8.591, 7.711], [3.533, 3.216, 5.933], [1.025, 3.178, 1.091], [0.824, 9.742, 4.476], [1.299, 6.7, 9.219], [4.968, 8.741, 5.106], [1.94, 9.346, 9.075]], "Si": [[5.532, 7.253, 5.458], [3.997, 1.637, 0.483], [2.335, 5.481, 9.081], [0.019, 0.679, 4.639], [7.832, 0.569, 2.96], [9.076, 2.515, 8.918], [5.463, 7.337, 0.809]], "Sr": [[9.464, 3.217, 2.559], [0.887, 3.049, 6.667], [0.059, 5.542, 0.62], [5.237, 2.181, 8.164], [8.49, 5.95, 6.894], [3.092, 9.605, 3.211], [8.535, 8.086, 3.163], [2.306, 3.478, 3.121], [7.77, 2.699, 5.716]]}}, "run_times": ["a learned potential's quench at 7 K/ps in LAMMPS, 4 melts to a run, 4 runs (403 atoms): 3,162 to 3,589 s each on 4 vCPUs (AMD EPYC, Intel Xeon).", "a learned potential's quench of 6 small cells in LAMMPS (81 atoms): 229 s on 4 vCPUs (AMD EPYC).", "r²SCAN relaxation, 6 runs (81 to 83 atoms): 19 to 75 s each on 16 vCPUs (AMD EPYC, Intel Xeon).", "r²SCAN single point, 6 runs (81 to 83 atoms): 5 to 15 s each on 16 vCPUs (AMD EPYC, Intel Xeon).", "HSE06 single point, 6 runs (81 to 83 atoms): 14 to 27 s each on 16 vCPUs (AMD EPYC, Intel Xeon)."]}